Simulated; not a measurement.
{"series": "Single impacts of F at 5 eV on bare Cu(111), along the normal", "what_changes": "the aim", "about": "These values are gathered from the members' own records, and the series may have further members that aren't given here. A pair of members is compared in the methods that have both. The methods disagree on it if two put it in opposite orders, each by more than any stated margin, and it's otherwise too close to tell if one is within that margin. Signs are counted likewise. A percentage is null where the mean size is within the margin. Agreement between methods doesn't show that they're right.", "quantities": [{"quantity": "the projectile's greatest depth beneath the host's highest atom, in Å", "methods_and_checks": ["Each value is from one trajectory of a neutral atom into a slab at rest, by Born–Oppenheimer dynamics in VASP in the functional that is named. It hasn't been checked against measurements."], "members": [{"member": "a point 0.1 Å from the highest Cu atom", "note": "Its own record lists a doubt.", "r²SCAN": -1.26}, {"member": "point 1 of an evenly scattered sequence", "note": "Its own record lists a doubt.", "r²SCAN": -1.02}]}, {"quantity": "the greatest kinetic energy of any of the slab's atoms, in eV", "methods_and_checks": ["Each value is from one trajectory of a neutral atom into a slab at rest, by Born–Oppenheimer dynamics in VASP in the functional that is named. It hasn't been checked against measurements."], "members": [{"member": "a point 0.1 Å from the highest Cu atom", "note": "Its own record lists a doubt.", "r²SCAN": 5.02}, {"member": "point 1 of an evenly scattered sequence", "note": "Its own record lists a doubt.", "r²SCAN": 3.69}]}, {"quantity": "the potential energy at the step with the greatest force on the projectile, in eV", "methods_and_checks": ["Single points in VASP on structures from one r²SCAN trajectory for each member, counted from the slab at rest and the projectile far away. All the methods share those structures, and what an impact leaves is partly chance, so their agreement doesn't make a jump between members a trend. No such energy has been checked against a measurement."], "members": [{"member": "a point 0.1 Å from the highest Cu atom", "note": "Its own record lists a doubt.", "r²SCAN": 3.44, "r²SCAN+rVV10": 3.35, "PBEsol": 2.92, "RPBE": 4.07}, {"member": "point 1 of an evenly scattered sequence", "note": "Its own record lists a doubt.", "r²SCAN": 1.62, "r²SCAN+rVV10": 1.53, "PBEsol": 1.17, "RPBE": 2.38}], "agreement": {"margin": 0.2, "all methods": {"on_each_member's_sign": {"agree": 2, "disagree": 0}, "on_each_pair's_order": {"agree": 1, "disagree": 0}}, "r²SCAN+rVV10 against r²SCAN": {"on_each_member's_sign": {"agree": 2, "disagree": 0}, "on_each_pair's_order": {"agree": 1, "disagree": 0}, "mean_difference": -0.09, "mean_absolute_difference_as_percent_of_the_mean_size": 3.6, "mean_absolute_difference_in_changes_between_members_as_percent_of_their_mean_size": 0.0}, "PBEsol against r²SCAN": {"on_each_member's_sign": {"agree": 2, "disagree": 0}, "on_each_pair's_order": {"agree": 1, "disagree": 0}, "mean_difference": -0.485, "mean_absolute_difference_as_percent_of_the_mean_size": 19.2, "mean_absolute_difference_in_changes_between_members_as_percent_of_their_mean_size": 3.8}, "RPBE against r²SCAN": {"on_each_member's_sign": {"agree": 2, "disagree": 0}, "on_each_pair's_order": {"agree": 1, "disagree": 0}, "mean_difference": 0.695, "mean_absolute_difference_as_percent_of_the_mean_size": 27.5, "mean_absolute_difference_in_changes_between_members_as_percent_of_their_mean_size": 7.1}}}]}